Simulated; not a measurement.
{"property": "segregation of a dopant, solute or vacancy to a planar fault", "host": "SiC", "host_structure": "zinc-blende", "fault": "coherent twin boundary on (1 1 1)", "guest": "interstitial H, at a charge of +1", "series": ["Interstitials at the coherent twin boundary on (1 1 1) in zinc-blende SiC"], "definition": "A segregation energy is that of the cell with the guest at a site, less that with it at the reference, 7.9 Å from the fault's middle. A negative one means that the fault binds the guest. The twin is a rotated one, which keeps the crystal's polarity. The cell has a uniform background of opposite charge, and no free carriers. The record is for this charge alone, which needn't be the stable one. The fault is polar: in r²SCAN an electron's potential energy steps by +0.128 eV across it, as the height rises towards the cation face. So a positive guest lies 0.128 eV higher anywhere below the fault, until free carriers screen the step. Its energies are shifted to count from the crystal on the other side, with the repeated cell's own field taken out. Every method takes r²SCAN's step, so they agree more than they otherwise would.", "method": "r²SCAN, with plane waves and PAW, in a fixed periodic cell of 336 sites, in which the faults lie 18 Å apart and the guest 10.7 Å from its images. The learned potential PET-MAD, which knows no charge, relaxed 36 starts, in the empty spheres and bonds near the fault and far from it. r²SCAN relaxed every atom from 17 starts, among them the potential's lowest forms, shaken and without symmetry. The plane waves faded out smoothly about a cutoff of 510 eV, with Gaussian smearing of 0.01 eV, and energies are taken to zero width. The k-mesh was 2×2×1, shifted off Γ. The DFT code's search for lower electronic states ran on each final structure, and included magnetic ones. HSE06 and PBEsol repeated the main sites as single points on r²SCAN's structures, at 480 and 480 eV. The structures were scaled by 1.000 for PBEsol, which brings the pure host to that functional's own volume. There is no spin–orbit coupling, and no vibration or temperature. Neighbours are listed out to 2.30 Å, or to 1.22 times the nearest one's distance if that is more.", "known_errors": "No segregation energy has been checked against a measurement. Wider or longer cells moved ten guests' energies by 0.003 eV (3%) on average, and at most by 0.019. A search with about three times the starts, and harder shakes, changed one of 32 cases drawn at random by over 0.01 eV: an interstitial H, by 0.08. None of those guests had a lone pair.", "segregation_energy_on_the_lowest_site_found_in_the_fault's_own_layers_eV": {"r2SCAN": 0.043, "HSE06": 0.046, "PBEsol": 0.039}, "agreement": "The methods agree on the sign. They span 0.007, or 16% of their mean size.", "lowest_site_near_the_fault": {"height_ang": 2.8, "segregation_energy_eV": {"r2SCAN": -0.007, "HSE06": -0.008, "PBEsol": 0.006}}, "sites": [{"height_ang": 0.82, "segregation_energy_eV": {"r2SCAN": 0.043, "HSE06": 0.046, "PBEsol": 0.039}, "r2SCAN": {"neighbours_ang": "1 C at 1.109, 2 Si at 1.866, 2 C at 2.165, 1 Si at 2.192", "bader_charge_e": 0.09, "gap_on_a_mesh_that_misses_the_band_edges_eV": 2.0}}, {"height_ang": -2.18, "segregation_energy_eV": {"r2SCAN": 0.126}, "r2SCAN": {"neighbours_ang": "1 C at 1.110, 1 Si at 1.772, 1 C at 2.069, 2 Si at 2.078", "bader_charge_e": 0.08, "gap_on_a_mesh_that_misses_the_band_edges_eV": 1.89}}, {"height_ang": 2.8, "segregation_energy_eV": {"r2SCAN": -0.007, "HSE06": -0.008, "PBEsol": 0.006}, "r2SCAN": {"neighbours_ang": "1 C at 1.112, 1 Si at 1.734, 1 C at 2.049, 2 Si at 2.103", "bader_charge_e": 0.0, "gap_on_a_mesh_that_misses_the_band_edges_eV": 1.95}}, {"height_ang": 4.58, "segregation_energy_eV": {"r2SCAN": 0.011}, "r2SCAN": {"neighbours_ang": "1 C at 1.110, 1 Si at 1.785, 1 Si at 2.055, 1 Si at 2.065, 1 C at 2.083", "bader_charge_e": 0.09, "gap_on_a_mesh_that_misses_the_band_edges_eV": 1.88}}, {"height_ang": -4.71, "segregation_energy_eV": {"r2SCAN": 0.128}, "r2SCAN": {"neighbours_ang": "1 C at 1.111, 1 Si at 1.758, 1 C at 2.063, 2 Si at 2.083", "bader_charge_e": 0.06, "gap_on_a_mesh_that_misses_the_band_edges_eV": 1.83}}, {"height_ang": -7.23, "segregation_energy_eV": {"r2SCAN": 0.128}, "r2SCAN": {"neighbours_ang": "1 C at 1.111, 1 Si at 1.757, 1 C at 2.062, 2 Si at 2.085", "bader_charge_e": 0.05, "gap_on_a_mesh_that_misses_the_band_edges_eV": 1.81}}, {"height_ang": 7.87, "role": "the reference", "stands_at_eV": 0.0, "r2SCAN": {"neighbours_ang": "1 C at 1.111, 1 Si at 1.756, 1 C at 2.062, 2 Si at 2.085", "bader_charge_e": 0.05, "gap_on_a_mesh_that_misses_the_band_edges_eV": 1.81}}, {"height_ang": -7.99, "segregation_energy_eV": {"r2SCAN": 0.131}, "r2SCAN": {"neighbours_ang": "1 C at 1.110, 1 Si at 1.797, 1 Si at 2.043, 1 Si at 2.065, 1 C at 2.088", "bader_charge_e": 0.1, "gap_on_a_mesh_that_misses_the_band_edges_eV": 1.8}}], "clean_fault_r2SCAN": {"energy_mJ_per_m2": -2.4, "expansion_along_the_normal_ang": 0.007, "volume_for_each_site_ang3": 10.34}, "perfect_crystal_r2SCAN": {"space_group": "F-43m (216)", "unstrained_cell_to_which_the_indices_refer": {"a_ang": 4.356, "b_ang": 4.356, "c_ang": 4.356, "alpha": 90.0, "beta": 90.0, "gamma": 90.0}, "bulk_modulus_at_fixed_shape_and_sites_GPa": 227, "unstrained_gap_eV": 1.72}, "structures_r2SCAN": {"about": "The atoms are those nearest the guest, in Å from it, with z along the fault's normal.", "cell_ang": [[9.241, -5.336, 0.0], [0.0, 10.671, 0.0], [0.0, 0.0, 35.227]], "at_a_height_of_0.82_ang": ["H 0.000 0.000 0.000", "C -0.958 0.553 0.079", "Si -1.046 -1.321 0.802", "Si 0.621 1.566 0.802", "C 0.535 -2.094 0.131", "C 2.081 0.583 0.131", "Si -1.013 0.585 -1.854", "Si 2.095 -1.210 0.766", "Si 0.544 -2.099 -1.778", "Si 2.089 0.578 -1.778", "C -0.999 -1.206 -2.407", "C 0.545 1.468 -2.407", "Si -2.545 1.469 0.780", "C -0.996 -1.212 2.650", "C 0.551 1.469 2.650", "C -2.558 -2.118 0.120", "C 0.555 3.274 0.120", "Si 0.556 -0.321 3.275", "C 2.084 -1.204 -2.395"], "at_the_reference": ["H 0.000 0.000 0.000", "C 0.771 0.444 0.665", "Si 0.879 0.506 -1.433", "C -0.699 -0.405 -1.897", "Si -0.774 1.414 1.320", "Si 0.839 -1.380 1.320", "C -2.254 0.479 0.630", "C -0.711 -2.194 0.630", "Si -2.259 0.489 -1.269", "Si -0.705 -2.203 -1.269", "Si -2.261 -1.307 1.265", "Si 2.384 1.375 1.241", "C 0.834 2.278 -1.906", "C 2.391 -0.419 -1.906", "C -0.720 3.149 0.628", "C 2.368 -2.200 0.628", "Si -0.722 3.149 -1.264", "Si 2.367 -2.202 -1.264"]}, "run_times": ["r²SCAN relaxation of the perfect crystal, in the DFT code (2 atoms): 8 s on 8 vCPUs (AMD EPYC).", "r²SCAN relaxation of a fault, with single points of it and of the perfect crystal, in the DFT code, 2 runs (28 to 56 atoms): 40 to 128 s each on 16 vCPUs (AMD EPYC).", "a search of a guest's sites and forms on the learned potential PET-MAD (336 atoms): 471 s on 16 vCPUs (AMD EPYC).", "r²SCAN runs of the wide cell without a guest, in the DFT code, 2 runs (336 atoms): 56 to 84 s each on 16 vCPUs (AMD EPYC, Intel Xeon).", "r²SCAN relaxation and single point of a guest at one site, in the DFT code, 17 runs (337 atoms): 426 to 1,145 s each on 16 vCPUs (AMD EPYC, Intel Xeon).", "HSE06 single points on r²SCAN's structures, in the DFT code (337 atoms): 2,501 s on 32 vCPUs (Intel Xeon).", "PBEsol search for the perfect crystal's volume, in the DFT code (2 atoms): 3 s on 8 vCPUs (AMD EPYC).", "PBEsol single points on r²SCAN's structures, in the DFT code, 3 runs (337 atoms): 196 to 237 s each on 16 vCPUs (AMD EPYC, Intel Xeon)."]}